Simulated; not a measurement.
{"material": "Im-3m Ta(110) on R-3m RbNdO₂(0001)", "family": "metals on semiconductors and insulators", "design": {"substrate": "RbNdO2", "film": "Ta", "fit": 1}, "method": "One abrupt interface between two stoichiometric slabs in vacuum, at 0 K, with the film strained to the substrate. Indices are on the axes of each space group's standard setting. Each crystal was relaxed beforehand in r²SCAN+rVV10 in VASP. The learned potential PET-MAD ranked its faces and endings, and with D3 chose the arrangement, and but for magnetic metals and some other magnets set the film's thinning and inner displacements and each slab's far face, which DFT holds as they are. r²SCAN+rVV10 in our DFT code (PAW, 480 eV, dipole correction) relaxed up to 6 Å on each side of the interface, and the same atoms of each slab alone, for up to three pairs of endings. The values are those of the pair with the highest work of separation less the cost of its two cuts, which is the potential's less what the bare slabs gain in DFT. Band edges are those of the unstrained bulk crystals in HSE06, plus any spin–orbit shift from r²SCAN in VASP, lined up by the atoms' potentials in each slab's middle, and followed to the interface along any field there.", "check_against_measurements": {"summary": "The barriers were compared with published measurements on 249 pairs, whatever face was measured and with a pair's two barriers related by its measured gap, and were 0.45 eV off for electrons and 0.53 for holes (root mean square), with the largest misses on wide gaps. Their differences between two substrates under one metal beat predicting none, though for electrons only narrowly without the gaps of over 5 eV, but those between two metals on one substrate didn't: they were 0.44 eV off against 0.38, though 70% of those measured at 0.2 eV or more had the right sign. The works were compared with those of 62 pairs, mostly from liquid drops on ceramics or glass and then raised by 28% (the median by which the solid metals' calculated surface energies exceed their liquids' measured surface tensions), and were 0.76 J/m² too high on average, most of all on nitrides, SiC and diamond, and their differences were worse than predicting none (1.04 against 0.54 J/m²). The dipole is unchecked. Where two metals' barriers were calculated to differ by 0.65 eV or more, the measured difference was typically a third of that, so a ranking of metals is the calculation's, and may not hold in real contacts. The 25 electron barriers that were calculated at 0.6 eV or less, with 1.5 eV or more for holes, were 0.5 eV too low on average. About a fifth of the library was added after this comparison: most of its magnets, ordered alloys and semimetals, every crystal of over 24 atoms, and those with Pr, Nd or a noble gas. Eleven electron barriers with those metals, seven of them Cr's, were then 0.77 eV off, or 0.43 without Cr on BN, which was 2.2 eV too low. Three more were stopped unfinished.", "properties": {"electron barrier": {"bar": "missed, with an error in a change of substrate of 0.63 eV, against a bar of 0.40 and 1.31 for predicting no change", "least_change_taken_as_resolved": "0.65 eV"}, "hole barrier": {"bar": "missed, with an error in a change of substrate of 0.80 eV, against a bar of 0.40 and 1.71 for predicting no change", "least_change_taken_as_resolved": "0.8 eV"}}, "failed": {"a barrier's change between two metals on one substrate": "an error of 0.44 eV, against a bar of 0.40 and 0.38 for predicting no change", "work of separation": "an error in a change of 1.04 J/m², against a bar of 0.45 and 0.54 for predicting no change"}}, "known_limit": "Against measurements of liquid metals on crystals with a gap, this method's works of separation did worse than predicting no change. They are those of ideal, clean faces, and can be many times the measured ones, above all on diamond, SiC and nitrides.", "warnings": ["The 4f electrons of Nd are held in the core, as for a trivalent atom, by pslibrary's PAW files with an added f projector that was set by agreement with VASP.", "In real RbNdO₂, 4f levels can lie inside this gap, which may then be narrower by half an eV or more, and neither code has them.", "Nothing tests how far the two crystals would react in time, or whether this interface could be grown. Other faces, endings or oxygen contents can give very different values."], "caution": "Some of these results are doubtful; see the notes after them.", "substrate": {"formula": "RbNdO2", "space_group": "R-3m", "lattice_lengths_A": [3.634, 3.634, 19.558], "face": "(0001)", "cells_in_the_ending": 2, "outer_planes_before_relaxing": "Rb, O₂ at 2.1 Å", "on_the_relaxed_bare_face": "each element's outermost atom lies at a depth of 0.0 Å for Rb, 1.7 Å for O and 2.8 Å for Nd", "hse06_gap_eV": 4.79, "r2scan_rvv10_gap_without_spin_orbit_coupling_eV": 3.8, "spin_orbit_coupling_included": true, "bare_ionisation_energy_eV": 2.56, "bare_electron_affinity_eV": -2.23}, "film": {"formula": "Ta", "space_group": "Im-3m", "lattice_lengths_A": [3.294, 3.294, 3.294], "face": "(110)", "cells_in_the_ending": 1, "outer_planes_before_relaxing": "Ta, Ta at 2.3 Å", "note": "The lattice lengths are the unstrained crystal's, and the bare levels the strained film's.", "bare_work_function_eV": 4.99}, "fit": "9 cells of Ta(110) on 6 of RbNdO₂(0001), with [3-31] along [1-210], in 68.6 Å² and 117 atoms; the film is strained by +2.6% and −3.2% in the plane and +0.8% along its normal", "values": {"electron_barrier_eV": 4.06, "hole_barrier_eV": 0.73, "work_of_separation_J_per_m2": 0.41, "shortest_distance_across_A": 3.79, "interface_dipole_eV": 3.15}, "standard_errors": {}, "definitions": {"electron_barrier_eV": "The substrate's conduction edge less the Fermi level.", "hole_barrier_eV": "The Fermi level less the substrate's valence edge.", "work_of_separation_J_per_m2": "The energy to part the interface into two relaxed slabs, with the film still strained.", "shortest_distance_across_A": "The shortest distance between an atom of the substrate and one of the film.", "interface_dipole_eV": "How far joining raises the film's levels against the substrate's, from where a common vacuum level puts them."}, "search": ["the learned potential PET-MAD, with D3's dispersion, relaxed 32 placings, and has a work of separation of 0.57 J/m² for this one", "RbNdO₂(0001) is made neutral by a partly filled outer plane, and ends, before relaxing and in 2 cells of its face, in Rb, O₂ at 2.1 Å", "the potential has no spin, and was given La in place of Nd"], "other_endings": [], "bonding": "shortest distance across 3.79 Å (Ta–Rb, the film's atom first); contacts within 1.17 times their covalent radii and 0.7 Å of both atoms' shortest: Ta–Rb 11.7 per nm² at 3.79–4.55 Å", "structure": {"cell_A": [[-7.268, 0.0, 0.0], [-1.817, -9.441, 0.0], [0.0, 0.0, 46.08]], "symbols": "Rb O O Nd Nd O O Rb Rb O O Nd Nd O O Rb Rb O O Nd Nd O O Rb Rb O O Nd Nd O O Rb Rb O O Nd Nd O O Rb Rb O O Nd Nd O O Rb Rb O O Nd Nd O O Rb Rb O O Nd Nd O O Rb Rb O O Nd Nd O O Rb Ta Ta Ta Ta Ta Ta Ta Ta Ta Ta Ta Ta Ta Ta Ta Ta Ta Ta Ta Ta Ta Ta Ta Ta Ta Ta Ta Ta Ta Ta Ta Ta Ta Ta Ta Ta Ta Ta Ta Ta Ta Ta Ta Ta Ta", "substrate_atoms": 72, "positions_from_the_learned_potential_A": [[-7.47, -6.41, 6.99], [-1.77, -7.31, 8.98], [-5.57, -7.41, 8.78], [-5.46, -5.25, 9.93], [-7.29, -8.4, 10.19], [-7.23, -6.27, 11.37], [-0.07, -0.04, 11.28], [-5.45, -7.34, 13.34], [-1.82, -7.34, 13.34], [-7.27, -8.39, 15.41], [-5.45, -5.25, 15.41], [-3.63, -6.29, 16.6], [-7.27, -6.29, 16.6], [-5.45, -7.34, 17.79], [-1.82, -7.34, 17.79], [-5.45, -5.25, 19.86], [-7.27, -8.39, 19.86], [-7.3, -6.32, 21.78], [-3.58, -6.27, 21.86], [-1.83, -7.35, 23.24], [-5.44, -7.34, 22.99], [-5.5, -5.28, 24.15], [-7.17, -8.34, 24.32], [-7.03, -6.18, 26.21], [-3.84, -0.12, 6.99], [-5.4, -1.02, 8.98], [-1.93, -1.11, 8.78], [-3.64, -8.39, 9.93], [-3.65, -2.1, 10.19], [-5.41, -9.42, 11.37], [-5.52, -3.19, 11.28], [-1.82, -1.05, 13.34], [-5.45, -1.05, 13.34], [-3.63, -2.1, 15.41], [-3.63, -8.39, 15.41], [-0.0, -0.0, 16.6], [-3.63, -0.0, 16.6], [-1.82, -1.05, 17.79], [-5.45, -1.05, 17.79], [-3.63, -8.39, 19.86], [-3.63, -2.1, 19.86], [-3.67, -0.02, 21.77], [-9.03, -9.41, 21.86], [-5.46, -1.05, 23.22], [-1.81, -1.05, 23.0], [-3.7, -8.43, 24.17], [-3.55, -2.05, 24.32], [-5.31, -9.38, 26.22], [-2.02, -3.27, 6.99], [-3.58, -4.17, 8.98], [-7.38, -4.26, 8.78], [-7.28, -2.1, 9.93], [-1.84, -5.25, 10.19], [-1.78, -3.12, 11.37], [-3.7, -6.33, 11.28], [-7.27, -4.2, 13.34], [-3.63, -4.2, 13.34], [-1.82, -5.25, 15.41], [-7.27, -2.1, 15.41], [-5.45, -3.15, 16.6], [-1.82, -3.15, 16.6], [-7.27, -4.2, 17.79], [-3.63, -4.2, 17.79], [-7.27, -2.1, 19.86], [-1.82, -5.25, 19.86], [-1.85, -3.16, 21.77], [-5.4, -3.11, 21.86], [-3.64, -4.2, 23.23], [-7.26, -4.19, 22.99], [-7.32, -2.14, 24.16], [-1.72, -5.19, 24.32], [-1.66, -3.05, 26.24], [-7.03, -5.02, 39.09], [-7.34, -6.59, 36.86], [-7.04, -5.02, 34.49], [-7.34, -6.6, 32.12], [-7.03, -5.02, 29.89], [-2.39, -6.07, 39.09], [-2.69, -7.64, 36.86], [-2.39, -6.07, 34.49], [-2.69, -7.64, 32.11], [-2.39, -6.05, 29.87], [-5.01, -7.12, 39.09], [-5.32, -8.69, 36.86], [-5.02, -7.12, 34.49], [-5.32, -8.69, 32.12], [-5.0, -7.12, 29.88], [-7.64, -8.17, 39.09], [-6.13, -0.3, 36.86], [-7.64, -8.16, 34.49], [-6.12, -0.3, 32.11], [-7.64, -8.16, 29.88], [-2.99, -9.22, 39.09], [-1.48, -1.35, 36.86], [-3.0, -9.21, 34.49], [-1.48, -1.34, 32.12], [-2.99, -9.23, 29.87], [-3.8, -0.82, 39.09], [-4.11, -2.4, 36.86], [-3.81, -0.82, 34.49], [-4.11, -2.4, 32.12], [-3.81, -0.82, 29.9], [-6.43, -1.87, 39.09], [-6.73, -3.45, 36.86], [-6.43, -1.87, 34.49], [-6.73, -3.44, 32.12], [-6.42, -1.88, 29.85], [-1.78, -2.92, 39.09], [-2.09, -4.49, 36.86], [-1.79, -2.92, 34.49], [-2.09, -4.5, 32.12], [-1.78, -2.92, 29.91], [-4.41, -3.97, 39.09], [-4.71, -5.54, 36.86], [-4.41, -3.97, 34.49], [-4.71, -5.54, 32.11], [-4.41, -3.97, 29.86]], "relaxed_positions_A": [[-7.47, -6.41, 6.99], [-1.77, -7.31, 8.98], [-5.57, -7.41, 8.78], [-5.46, -5.25, 9.93], [-7.29, -8.4, 10.19], [-7.23, -6.27, 11.37], [-0.07, -0.04, 11.28], [-5.45, -7.34, 13.34], [-1.82, -7.34, 13.34], [-7.27, -8.39, 15.41], [-5.45, -5.25, 15.41], [-3.63, -6.29, 16.6], [-7.27, -6.29, 16.6], [-5.45, -7.34, 17.79], [-1.82, -7.34, 17.79], [-5.45, -5.25, 19.86], [-7.27, -8.39, 19.86], [-7.31, -6.32, 21.85], [-3.58, -6.26, 21.94], [-1.82, -7.35, 23.23], [-5.44, -7.34, 23.01], [-5.51, -5.28, 24.16], [-7.17, -8.34, 24.31], [-7.09, -6.19, 26.16], [-3.84, -0.12, 6.99], [-5.4, -1.02, 8.98], [-1.93, -1.11, 8.78], [-3.64, -8.39, 9.93], [-3.65, -2.1, 10.19], [-5.41, -9.42, 11.37], [-5.52, -3.19, 11.28], [-1.82, -1.05, 13.34], [-5.45, -1.05, 13.34], [-3.63, -2.1, 15.41], [-3.63, -8.39, 15.41], [0.0, 0.0, 16.6], [-3.63, 0.0, 16.6], [-1.82, -1.05, 17.79], [-5.45, -1.05, 17.79], [-3.63, -8.39, 19.86], [-3.63, -2.1, 19.86], [-3.67, -0.02, 21.85], [-9.03, -9.41, 21.94], [-5.46, -1.05, 23.22], [-1.81, -1.04, 23.01], [-3.7, -8.43, 24.16], [-3.53, -2.04, 24.31], [-5.3, -9.36, 26.16], [-2.02, -3.27, 6.99], [-3.58, -4.17, 8.98], [-7.38, -4.26, 8.78], [-7.28, -2.1, 9.93], [-1.84, -5.25, 10.19], [-1.78, -3.12, 11.37], [-3.7, -6.33, 11.28], [-7.27, -4.2, 13.34], [-3.63, -4.2, 13.34], [-1.82, -5.25, 15.41], [-7.27, -2.1, 15.41], [-5.45, -3.15, 16.6], [-1.82, -3.15, 16.6], [-7.27, -4.2, 17.79], [-3.63, -4.2, 17.79], [-7.27, -2.1, 19.86], [-1.82, -5.25, 19.86], [-1.86, -3.17, 21.85], [-5.39, -3.11, 21.93], [-3.64, -4.2, 23.23], [-7.26, -4.19, 23.01], [-7.33, -2.14, 24.16], [-1.72, -5.19, 24.31], [-1.65, -3.05, 26.16], [-7.03, -5.02, 39.1], [-7.33, -6.59, 36.87], [-7.03, -5.02, 34.5], [-7.33, -6.6, 32.18], [-7.03, -5.02, 29.95], [-2.38, -6.07, 39.1], [-2.69, -7.64, 36.87], [-2.39, -6.07, 34.5], [-2.69, -7.64, 32.18], [-2.39, -6.06, 29.92], [-5.01, -7.12, 39.1], [-5.31, -8.69, 36.87], [-5.01, -7.12, 34.5], [-5.31, -8.69, 32.18], [-5.01, -7.12, 29.94], [-7.63, -8.17, 39.1], [-6.12, -0.3, 36.87], [-7.64, -8.17, 34.5], [-6.12, -0.3, 32.18], [-7.64, -8.16, 29.94], [-2.99, -9.22, 39.1], [-1.48, -1.35, 36.87], [-2.99, -9.22, 34.5], [-1.48, -1.35, 32.18], [-2.99, -9.22, 29.93], [-3.8, -0.83, 39.1], [-4.1, -2.4, 36.87], [-3.8, -0.82, 34.5], [-4.1, -2.4, 32.18], [-3.8, -0.82, 29.95], [-6.42, -1.88, 39.1], [-6.73, -3.45, 36.87], [-6.43, -1.87, 34.5], [-6.73, -3.44, 32.18], [-6.42, -1.88, 29.92], [-1.78, -2.92, 39.1], [-2.08, -4.5, 36.87], [-1.78, -2.92, 34.5], [-2.09, -4.5, 32.18], [-1.78, -2.92, 29.95], [-4.4, -3.97, 39.1], [-4.71, -5.55, 36.87], [-4.41, -3.97, 34.5], [-4.71, -5.54, 32.18], [-4.41, -3.97, 29.92]], "largest_force_eV_per_A": 0.025}, "notes_on_the_results": {"warnings": ["Alone, the slab of RbNdO₂ has states deep in its gap, as a face that isn't fully reconstructed does. Its bare levels, the dipole and the work may therefore be far from a real surface's, and so may the line-up where the crystals hardly bond."]}, "run_times": ["structure search with the learned potential PET-MAD and D3 (117 atoms): 114 s on 16 vCPUs (AMD EPYC).", "r²SCAN+rVV10 potentials and edges of a bulk crystal in our DFT code (4 atoms): 4 s on 16 vCPUs (AMD EPYC).", "HSE06 band edges of a bulk crystal in our DFT code (4 atoms): 22 s on 16 vCPUs (AMD EPYC).", "r²SCAN+rVV10 relaxation of a slab in our DFT code, 3 runs (45 to 117 atoms): 50 to 378 s each on 16 vCPUs (Intel Xeon).", "r²SCAN+rVV10 single point of a slab in our DFT code (117 atoms): 293 s on 60 vCPUs (AMD EPYC).", "r²SCAN+rVV10 single point of a slab in our DFT code, 2 runs (45 to 72 atoms): 131 to 161 s each on 16 vCPUs (Intel Xeon)."]}